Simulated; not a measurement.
{"formula": "RbPb2Cl5", "space_group": "P2_1/c", "property": "relaxed structure and ground state", "method": {"name": "AM05", "program": "VASP 6.6.1", "in_general": "The crystal is relaxed with density functional theory in VASP, a plane-wave PAW code, using AM05, a GGA functional, with spin. DFT starts from a learned potential's guess (PET-MAD or PET-OMat) where that lies near the starting structure, and from the starting structure too where the guess goes far. A few collinear magnetic orders are tried wherever a moment survives, and the relaxation keeps the starting symmetry unless such an order lowers it. All this is at 0 K, for perfectly ordered crystals, without zero-point energy, spin–orbit coupling, a Hubbard U or long-range dispersion forces. VASP gives the energies, forces and stresses, and our own optimiser moves the atoms and the cell, with the stress corrected for the finite cutoff.", "caveats": ["Spin–orbit coupling, which is left out, may narrow this gap. In our tests on 186 insulators with lead, pooled over methods from PBE and r²SCAN to hybrids and G₀W₀, it took 0.3 eV off the gap in the median, and up to 1.4."]}, "structure": {"cell": {"a": 8.993, "b": 8.163, "c": 12.673, "beta": 90.4}, "sites": [["Rb", "4e", 0.0125, 0.0549, 0.3303], ["Pb", "4e", 0.2474, 0.5628, 0.4961], ["Pb", "4e", 0.4871, 0.0112, 0.6748], ["Cl", "4e", 0.0385, 0.1776, 0.0715], ["Cl", "4e", 0.2679, 0.1431, 0.8111], ["Cl", "4e", 0.2737, 0.6861, 0.7153], ["Cl", "4e", 0.2887, 0.5494, 0.9964], ["Cl", "4e", 0.458, 0.1614, 0.103]], "relaxed_in": "AM05", "starting_structure": "a guess, made by putting other elements into another crystal's structure, and relaxing or resizing it with learned potentials", "before_relaxation": {"space_group": "P2_1/c", "cell": {"a": 9.014, "b": 8.106, "c": 12.666, "beta": 90.12}, "sites": [["Rb", "4e", 0.0114, 0.0579, 0.3317], ["Pb", "4e", 0.2475, 0.5637, 0.4949], ["Pb", "4e", 0.4895, 0.0015, 0.6751], ["Cl", "4e", 0.0392, 0.1801, 0.0738], ["Cl", "4e", 0.2688, 0.1462, 0.8108], ["Cl", "4e", 0.2717, 0.6862, 0.7178], ["Cl", "4e", 0.2874, 0.5456, 0.9974], ["Cl", "4e", 0.4582, 0.1634, 0.1008]]}}, "values": {"volume_Å3_per_atom": 29.07, "density_g_per_cm3": 4.83, "band_gap_eV": 3.63, "least_direct_gap_eV": 3.76, "magnetic_order": "none"}, "notes_on_the_results": {"notes": ["Relaxed RbPb₂Cl₅: space group P2_1/c, 32 atoms in the primitive cell, 29.07 Å³ per atom, 4.83 g/cm³", "Neighbours: Rb has 9 Cl at 3.35 to 3.76 Å. Pb1 has 7 Cl at 2.86 to 3.19 Å. Pb2 has 7 Cl at 2.83 to 3.32 Å [1 more Cl at 3.73 Å]. Cl1 has 2 Pb at 2.86 and 2.88 Å (105° apart) and 3 Rb (1 at 3.35, 1 at 3.44 and 1 at 3.76 Å). Cl2 has 2 Pb at 2.84 and 2.89 Å (109° apart) and 2 Rb at 3.38 and 3.48 Å. Cl3 has 3 Pb (1 at 2.93, 1 at 2.96 and 1 at 3.32 Å) and 2 Rb at 3.38 and 3.40 Å. Cl4 has 3 Pb (1 at 2.91, 1 at 2.99 and 1 at 3.19 Å) and 2 Rb at 3.36 and 3.50 Å. Cl5 has 4 Pb at 2.83 to 3.18 Å.", "Elemental Cl couldn't be calculated in AM05, so there is no formation energy.", "Magnetism: no moments survive from a start with parallel spins.", "Band gap (AM05): 3.63 eV, indirect, from Γ to a point near k = (0.07, 0.4, 0.38). The least direct gap is 3.76 eV, at a point near k = (0.13, 0.3, 0.26). Spin–orbit coupling, which is left out, may narrow this gap. In our tests on 186 insulators with lead, pooled over methods from PBE and r²SCAN to hybrids and G₀W₀, it took 0.3 eV off the gap in the median, and up to 1.4. Here k is in the reciprocal axes of the conventional cell."]}, "run_times": {"this_calculation": ["The learned potential PET-MAD, first guess at the structure, which DFT may not use (32 atoms): 14 s on 4 vCPUs (AMD EPYC).", "VASP, AM05 single point, 2 runs (32 atoms): 3.6 min (8 k-points, spin-polarised, light settings) and 7.1 min (24 k-points) on 32 vCPUs.", "The learned potential PET-OMat, finite-difference Hessian to precondition DFT's relaxation (32 atoms): 15 s on 4 vCPUs (AMD EPYC).", "VASP, AM05 relaxation (32 atoms, 8 k-points, 4 steps): 17 min on 32 vCPUs (Intel Xeon).", "VASP, AM05 single point with band energies (32 atoms, 12 k-points, bands at 232 k-points): 58 min on 32 vCPUs (Intel Xeon).", "Together these used 46 vCPU-hours."]}}